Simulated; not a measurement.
{"series": "Pairs of an interstitial N with a defect between the sites in wurtzite GaN, at the charge 0", "what_changes": "the partner", "about": "These values are gathered from the members' own records, and the series may have further members that aren't given here. A pair of members is compared in the methods that have both. The methods disagree on it if two put it in opposite orders, each by more than any stated margin, and it's otherwise too close to tell if one is within that margin. Signs are counted likewise. A percentage is null where the mean size is within the margin. Agreement between methods doesn't show that they're right.", "quantities": [{"quantity": "the relaxation volume, in Å³", "methods_and_checks": ["Plane-wave PAW DFT, from supercells' stresses, with each method on its own lattice. Against measurements, and as a share of their mean size, HSE06 missed the volumes of 12 dopants in Si, Ge, GaAs and diamond by 20% on average, the pressure shifts of 16 levels in Si, Ge, GaAs and InP by 19%, and the traceless dipoles of 6 defects in Si and diamond by 26%, with every clear sign right. Most of those levels' shifts are largely the band's own. No other host was checked, and so no oxide or nitride."], "members": [{"member": "an interstitial H", "HSE06": 13.6, "DD-r²SCAN": 13.4, "r²SCAN": 13.8}, {"member": "an interstitial N", "HSE06": 19.3, "DD-r²SCAN": 19.0, "r²SCAN": 19.5}], "agreement": {"margin": 0.7, "all methods": {"on_each_member's_sign": {"agree": 2, "disagree": 0}, "on_each_pair's_order": {"agree": 1, "disagree": 0}}, "DD-r²SCAN against HSE06": {"on_each_member's_sign": {"agree": 2, "disagree": 0}, "on_each_pair's_order": {"agree": 1, "disagree": 0}, "mean_difference": -0.25, "mean_absolute_difference_as_percent_of_the_mean_size": 1.5, "mean_absolute_difference_in_changes_between_members_as_percent_of_their_mean_size": 1.8}, "r²SCAN against HSE06": {"on_each_member's_sign": {"agree": 2, "disagree": 0}, "on_each_pair's_order": {"agree": 1, "disagree": 0}, "mean_difference": 0.2, "mean_absolute_difference_as_percent_of_the_mean_size": 1.2, "mean_absolute_difference_in_changes_between_members_as_percent_of_their_mean_size": 0.0}}}]}